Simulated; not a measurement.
{"series": "Ions by the loss of X from PdFX, in the gas", "what_changes": "the ligand X", "about": "These values are gathered from the members' own records, and the series may have further members that aren't given here. A pair of members is compared in the methods that have both. The methods disagree on it if two put it in opposite orders, each by more than any stated margin, and it's otherwise too close to tell if one is within that margin. Signs are counted likewise. A percentage is null where the mean size is within the margin. Agreement between methods doesn't show that they're right.", "quantities": [{"quantity": "the threshold at 0 K of dissociative attachment, with the electron on what is lost, in eV", "methods_and_checks": ["A threshold is the least energy that an electron has to bring for the parts at rest, with no barrier or resonance calculated, and a negative one means that the step gives out energy. Single points in PySCF, in a triple-zeta basis with diffuse functions (quadruple zeta for CCSD(T)), on ωB97X-D3(BJ) structures, with a shared spin–orbit shift and, unless the value is vertical, zero-point energy. A member may never have been made. Each ion has the lowest form that any start reached. Other isomers weren't searched for, and may lie lower. Thresholds of attachment aren't checked against measurements."], "members": [{"member": "e⁻ + PdCpF → PdF + Cp⁻ (X = Cp)", "note": "ωB97M-V is 0.37 eV from CCSD(T) for this value, so the main value is unsure. The singlet of PdCpF lies too close to its triplet to be sure of its spin.", "ωB97M-V": 0.27, "PBE0-D3(BJ)": 0.55, "r²SCAN-D4": 0.93, "B2GP-PLYP-D3(BJ)": 0.56, "CCSD(T)": 0.64}, {"member": "e⁻ + Pd(allyl)F → PdF + allyl⁻ (X = allyl, allyl)", "note": "ωB97M-V is 0.55 eV from CCSD(T) for this value, so the main value is unsure.", "ωB97M-V": 2.05, "PBE0-D3(BJ)": 2.31, "r²SCAN-D4": 2.67, "B2GP-PLYP-D3(BJ)": 2.61, "CCSD(T)": 2.6}, {"member": "e⁻ + PdF2 → PdF + F⁻ (X = F)", "note": "The singlet of PdF2 lies too close to its triplet to be sure of its spin.", "ωB97M-V": -0.4, "PBE0-D3(BJ)": -0.15, "r²SCAN-D4": 0.21, "B2GP-PLYP-D3(BJ)": -0.42, "CCSD(T)": -0.29}, {"member": "e⁻ + PdF(acac) → PdF + acac⁻ (X = acac, acetylacetonato)", "ωB97M-V": -0.15, "PBE0-D3(BJ)": 0.09, "r²SCAN-D4": 0.5, "B2GP-PLYP-D3(BJ)": 0.05}, {"member": "e⁻ + PdF(hfac) → PdF + hfac⁻ (X = hfac, hexafluoroacetylacetonato)", "ωB97M-V": -1.37, "PBE0-D3(BJ)": -1.13, "r²SCAN-D4": -0.74, "B2GP-PLYP-D3(BJ)": -1.2}], "agreement": {"margin": 0.05, "all methods": {"on_each_member's_sign": {"agree": 3, "disagree": 2}, "on_each_pair's_order": {"agree": 10, "disagree": 0}}, "PBE0-D3(BJ) against ωB97M-V": {"on_each_member's_sign": {"agree": 4, "disagree": 1}, "on_each_pair's_order": {"agree": 10, "disagree": 0}, "mean_difference": 0.254, "mean_absolute_difference_as_percent_of_the_mean_size": 30.0, "mean_absolute_difference_in_changes_between_members_as_percent_of_their_mean_size": 1.3}, "r²SCAN-D4 against ωB97M-V": {"on_each_member's_sign": {"agree": 3, "disagree": 2}, "on_each_pair's_order": {"agree": 10, "disagree": 0}, "mean_difference": 0.634, "mean_absolute_difference_as_percent_of_the_mean_size": 74.8, "mean_absolute_difference_in_changes_between_members_as_percent_of_their_mean_size": 1.7}, "B2GP-PLYP-D3(BJ) against ωB97M-V": {"on_each_member's_sign": {"agree": 4, "disagree": 0, "too_close_to_tell": 1}, "on_each_pair's_order": {"agree": 10, "disagree": 0}, "mean_difference": 0.24, "mean_absolute_difference_as_percent_of_the_mean_size": 29.2, "mean_absolute_difference_in_changes_between_members_as_percent_of_their_mean_size": 17.0}, "CCSD(T) against ωB97M-V": {"on_each_member's_sign": {"agree": 3, "disagree": 0}, "on_each_pair's_order": {"agree": 3, "disagree": 0}, "mean_difference": 0.343, "mean_absolute_difference_as_percent_of_the_mean_size": 37.9, "mean_absolute_difference_in_changes_between_members_as_percent_of_their_mean_size": 18.0}}}]}